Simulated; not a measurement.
{"formula": "OsCl3", "space_group": "R-3m", "property": "Bader charges", "method": {"name": "r²SCAN+rVV10, with Bader's analysis of the density", "program": "our DFT code", "known_error": "In our tests on over 100 crystals, our DFT code's and VASP's mean charges of an element differed by 0.01 e in the median, and by about 0.3 e at most, in perchlorates, where our DFT code's match a calculation with all the electrons."}, "notes": ["Sites are numbered by element in the order of the structure's list, and are given only where an element's atoms differ by 0.05 e or more.", "A Bader charge is not an oxidation state: in a salt it's usually smaller, and in an alloy it also counts how the atoms share the space.", "Our own script averages the atoms' charges, and gives any maximum of the density on a bond between two like atoms of a non-metal or metalloid to those atoms.", "The values leave out spin–orbit coupling.", "The remaining notes are on the crystal's structure and ground state.", "Without a U, the gap in r²SCAN+rVV10 of a compound with moments on an open d shell can be several times too narrow.", "The magnetic orders were compared without spin–orbit coupling, which is strong on Os, and can change which is lowest.", "r²SCAN+rVV10 can choose the wrong magnetic order, or give one to a crystal that really has none."], "caution": "The crystal's structure or ground state is in some doubt; see the notes after the results.", "values": {"mean_charges_e": {"Os": 1.12, "Cl": -0.37}, "charges_of_unlike_sites_e": {"Cl1": -0.36, "Cl2": -0.42, "Cl3": -0.34}, "mean_basin_volumes_Å3": {"Os": 13.8, "Cl": 26.3}}, "structure": {"cell": {"a": 9.992, "c": 20.4}, "sites": [["Os", "18h", 0.0838, 0.9162, 0.2724], ["Cl", "18h", 0.1067, 0.8933, 0.1631], ["Cl", "18h", 0.1063, 0.8937, 0.389], ["Cl", "18h", 0.1566, 0.8434, 0.7261]], "relaxed_in": "r²SCAN+rVV10", "starting_structure": "a guess, made by putting other elements into another crystal's structure, and relaxing or resizing it with learned potentials"}, "ground_state": {"method": "r²SCAN+rVV10", "program": "our DFT code", "energy_above_hull_meV_per_atom": 39, "magnetic_order": "antiferromagnetic", "kind_of_order_is_decided_in_this_method": false}, "notes_on_the_results": {"notes": ["The basins leave out 5% of the cell, where the density is under 0.001 electrons per bohr³.", "The remaining notes are on the crystal's structure and ground state.", "The magnetic order is undecided, since the lowest states are too close to rank with confidence.", "The gap depends on the order: in r²SCAN+rVV10 and on the same k-points, another state, with a net moment of 0.3 μB per formula unit, has a gap that is 0.08 eV narrower.", "In its magnetic order, a distortion shifts atoms by up to 0.02 Å, which is averaged out in the structure that is given.", "Spin–orbit coupling takes the ground state's largest spin moment from 0.56 to 0.31 μB."]}, "run_times": {"this_property": ["Our DFT code, r²SCAN+rVV10 single point with Bader charges (24 atoms, 96 k-points, spin-polarised): 7.0 min on 16 vCPUs (Intel Xeon)."]}}